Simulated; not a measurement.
{"property": "nucleation of a metal on a surface: a small cluster, flat against heaped", "metal": "Pd", "atoms": 4, "substrate": "monolayer 1T-SnS₂", "series": ["Pd clusters on monolayer 1T-SnS₂, by the number of atoms", "Clusters of 4 atoms on monolayer 1T-SnS₂, by the metal", "Clusters of 4 Pd atoms, by the substrate"], "slab": "It's one free-standing layer. Its cell has 48 atoms.", "method": "Plane-wave PAW DFT, with a dipole correction, a 2×2 k-mesh and 0.03 eV of Gaussian smearing, from which the energies are extrapolated to none. r²SCAN+rVV10 (cutoff 450 eV) chose the structures. PBEsol (420 eV) and rev-vdW-DF2 (420 eV) relaxed those again wherever they give a value, with no wider search. Each of these has its own lattice constant. HSE06+D3(BJ) (420 eV) gives single points on r²SCAN+rVV10's structures. In the DFT code each final energy had a search for lower electronic states with collinear spins, which doesn't try every magnetic order. There is no spin–orbit, zero-point or thermal term, and no vibrations were calculated. The free atom is in each method's lowest state, which needn't be the real atom's.", "search": "The learned potentials PET-MAD-S v1.6.0 and PET-OMat-S v1.0.0 (with D3) and a third one relaxed 450 random, grown and altered starts, and any that split or came within 4.3 Å of its periodic image was dropped. r²SCAN+rVV10 at 450 eV on a 1×1 k-mesh shifted off Γ began to relax 20 of their low structures, and went on with 9, of which 5 had the full settings. A potential also chose some of the relaxations' steps, but every structure here ends on DFT's own forces (at most 0.06 eV/Å, or 0.08 in the other relaxed methods).", "definitions": "A cluster is heaped if an atom sits on top of others, or stands over 1.2 Å above one and clearly further from the slab, so an upright one counts. Any other is called flat, and can be tilted, puckered or even three-dimensional. Either may be a saddle. One under which a bond of the slab has parted counts apart, as reacted. Reactions, alloying and defects weren't searched for. But for their difference, the energies are of the lower of flat and heaped, and a positive binding is a gain.", "known_errors": "This method missed our own marks against measurements. In r²SCAN+rVV10, dimers' binding on metals had a median error of 47% (0.09 eV; always guessing the measured median gives 34%), too strong in 6 of 14, with the right sign in 10 of 11 changes over 0.1 eV. Lone atoms' binding, nearly all on metals, had a median error of 26% (0.53 eV; always guessing the measured median gives 15%), too strong in 21 of 26, with the right sign in 48 of 62 changes over 0.1 eV. Whether the flat cluster of six is the lower gave the observed wetting in 50 of 59 pairs, and wrongly said 'wets' in 9 and 'does not wet' in 0, while guessing that metals alone are wetted gets 50. No nitride, silica or passivated face was among these. A search of twice the effort from another seed, on 25 random pairs of this sort, ended over 0.1 eV lower for 8 of 129 structures and as much higher for 1 (by at most 1.2 eV, or 11% of that one's binding against free atoms). It found 6 forms that the first hadn't, and missed 3. With a denser mesh (and a metal one layer thicker) or a wider sheet, the binding per atom of 12 clusters of four against free atoms moved by at most 0.09 eV (2%). Heaped less flat moved by at most 0.11 eV (10% of its mean size), but for one case whose new search missed the lowest heap, by 2.0 eV.", "doubts": ["Bulk Pd is magnetic in r²SCAN+rVV10, which the real metal isn't.", "Some of these results are doubtful; see the notes after them."], "note": "Its flat form's atoms differ in height by 1.1 Å, so that form isn't a level layer.", "energies_eV": {"heaped less flat, for the whole cluster (positive if flat is lower)": {"r²SCAN+rVV10": 1.22, "PBEsol": 1.46, "HSE06+D3(BJ)": 1.46}, "binding per atom, against lone adatoms": {"r²SCAN+rVV10": -0.27, "PBEsol": -0.28, "HSE06+D3(BJ)": -0.34}, "binding of the last atom, against a lone adatom": {"r²SCAN+rVV10": -0.18, "PBEsol": -0.25}, "energy per atom over the bulk metal": {"r²SCAN+rVV10": 1.12, "PBEsol": 0.84}, "binding per atom, against free atoms": {"r²SCAN+rVV10": 3.32, "PBEsol": 3.6, "HSE06+D3(BJ)": 2.78}, "binding against two clusters, of 2 and 2 atoms": {"r²SCAN+rVV10": 0.18, "PBEsol": 0.17, "HSE06+D3(BJ)": 0.13}}, "agreement_on_the_sign": {"heaped less flat, for the whole cluster (positive if flat is lower)": "all 3 methods agree", "binding per atom, against lone adatoms": "all 3 methods agree"}, "changes_of_form": ["In rev-vdW-DF2 the flat cluster reacted with the surface."], "reacted_over_the_lowest_intact_in_r²SCAN+rVV10_eV": -1.32, "structures_in_r²SCAN+rVV10": {"surface_cell_ang": [[14.62, 0.0], [7.31, 12.66]], "flat": {"shape": "planar", "raised_atoms": 0, "distances_between_neighbours_ang": [2.7, 2.71, 2.77], "each_atom's_nearest_in_the_slab_ang": ["S 2.30, S 2.33, S 2.34, Sn 2.48", "S 2.30, S 2.44", "S 2.30, S 2.45", "S 2.29, S 2.33, S 2.34, Sn 2.48"], "heights_over_the_clean_slab's_highest_atom_but_H_ang": [0.24, 1.39, 1.38, 0.24], "largest_move_of_a_slab_atom_but_H_ang": 0.77, "bader_charge_e": 0.43, "atoms'_Hirshfeld_moments_muB": [0.0, 0.0, 0.0, 0.0], "moment_of_the_cell_muB": 0.0, "highest_filled_and_lowest_empty_level_on_the_mesh_from_the_vacuum_eV": [-5.24, -4.98], "binding_within_the_cluster_lifted_off_and_frozen_eV": 3.59, "binding_of_that_frozen_cluster_to_the_slab_eV": 9.68, "distance_to_its_periodic_image_ang": 7.3, "atoms_from_its_middle_ang": ["Pd -2.22 2.94 -0.57", "Pd -0.30 1.42 0.58", "Pd 1.10 -0.97 0.57", "Pd 1.43 -3.40 -0.57"], "nearest_slab_atoms_ang": ["S 1.37 -5.68 -0.76", "S 1.32 0.78 -0.92", "S -4.23 4.04 -0.77", "S -0.18 4.07 -0.60", "S 3.41 -2.16 -0.59", "S -2.17 0.61 -0.77", "S -0.56 -2.17 -0.78", "Sn 1.38 -3.42 -3.05", "Sn -2.29 2.94 -3.05"]}, "heaped": {"shape": "three-dimensional", "raised_atoms": 1, "distances_between_neighbours_ang": [2.61, 2.61, 2.61, 3.02, 3.02, 3.02], "each_atom's_nearest_in_the_slab_ang": ["S 2.31, S 2.50, S 2.50", "S 2.31, S 2.50, S 2.50", "S 3.46", "S 2.31, S 2.50, S 2.50"], "heights_over_the_clean_slab's_highest_atom_but_H_ang": [1.21, 1.21, 3.16, 1.21], "largest_move_of_a_slab_atom_but_H_ang": 0.34, "bader_charge_e": 0.56, "atoms'_Hirshfeld_moments_muB": [0.0, 0.0, 0.0, 0.0], "moment_of_the_cell_muB": 0.0, "highest_filled_and_lowest_empty_level_on_the_mesh_from_the_vacuum_eV": [-5.12, -4.82], "binding_within_the_cluster_lifted_off_and_frozen_eV": 6.77, "binding_of_that_frozen_cluster_to_the_slab_eV": 5.29, "distance_to_its_periodic_image_ang": 11.6, "atoms_from_its_middle_ang": ["Pd 0.00 -1.74 -0.49", "Pd 1.51 0.87 -0.49", "Pd 0.00 0.00 1.46", "Pd -1.51 0.87 -0.49"], "nearest_slab_atoms_ang": ["S 0.00 0.00 -2.00", "S -3.50 0.04 -1.74", "S -1.72 -3.05 -1.74", "S 1.72 -3.05 -1.74", "S -1.78 3.01 -1.74", "S 3.50 0.04 -1.74", "S 1.78 3.01 -1.74"]}, "reacted": {"shape": "planar", "distances_between_neighbours_ang": [2.63, 2.64, 2.74, 2.95], "each_atom's_nearest_in_the_slab_ang": ["S 2.32, S 2.32, Sn 2.54", "S 2.26, S 2.33, Sn 2.51", "S 2.37, S 2.42, S 2.43", "S 2.24, S 2.38, Sn 2.53"], "heights_over_the_clean_slab's_highest_atom_but_H_ang": [0.56, 1.06, 0.79, 1.07], "slab_bonds_parted": {"S–Sn": 3}, "largest_move_of_a_slab_atom_but_H_ang": 2.2, "bader_charge_e": 0.24, "atoms'_Hirshfeld_moments_muB": [0.0, 0.0, 0.0, 0.0], "moment_of_the_cell_muB": 0.0, "highest_filled_and_lowest_empty_level_on_the_mesh_from_the_vacuum_eV": [-5.57, -5.18], "distance_to_its_periodic_image_ang": 10.9, "atoms_from_its_middle_ang": ["Pd 0.82 -1.71 -0.31", "Pd -1.91 -0.74 0.19", "Pd 1.76 0.74 -0.08", "Pd -0.67 1.71 0.20"], "nearest_slab_atoms_ang": ["S -2.23 3.13 -0.54", "S -3.96 -0.20 -0.59", "S 0.06 -0.26 1.32", "S 1.75 -3.77 -0.83", "S 2.30 2.89 -0.93", "S 3.80 -0.16 -1.03", "Sn -1.66 -1.56 -2.17", "Sn 0.20 1.83 -2.17", "Sn 1.99 -1.34 -2.54", "S -1.78 -3.81 -0.89"]}}, "states_in_HSE06+D3(BJ)": {"flat": {"moment_of_the_cell_muB": 0.0, "highest_filled_and_lowest_empty_level_on_the_mesh_from_the_vacuum_eV": [-5.47, -4.79]}, "heaped": {"moment_of_the_cell_muB": 0.0, "highest_filled_and_lowest_empty_level_on_the_mesh_from_the_vacuum_eV": [-5.44, -4.72]}, "clean slab": {"band_edges_from_the_vacuum_on_a_3x3_mesh_through_Gamma_eV": [-7.41, -4.94]}, "D3's_part_of_heaped_less_flat_which_can_jump_with_coordination_eV": 0.22}, "lone_adatom": {"binding_against_the_free_atom_eV": {"r²SCAN+rVV10": 3.59, "PBEsol": 3.88, "rev-vdW-DF2": 3.41, "HSE06+D3(BJ)": 3.11}, "in_r²SCAN+rVV10": {"each_atom's_nearest_in_the_slab_ang": ["S 2.33, S 2.33, S 2.33, Sn 2.45"], "heights_over_the_clean_slab's_highest_atom_but_H_ang": [0.22], "largest_move_of_a_slab_atom_but_H_ang": 0.77, "bader_charge_e": 0.08, "atoms'_Hirshfeld_moments_muB": [0.0], "moment_of_the_cell_muB": 0.0, "highest_filled_and_lowest_empty_level_on_the_mesh_from_the_vacuum_eV": [-6.09, -5.14]}}, "free_atom's_unpaired_electrons": {"r²SCAN+rVV10": 0.0, "PBEsol": 0.0, "rev-vdW-DF2": 0.0, "HSE06+D3(BJ)": 0.0}, "bulk_metal_cohesive_energy_eV": {"r²SCAN+rVV10": 4.44, "PBEsol": 4.44, "rev-vdW-DF2": 4.02}, "clean_slab_in_r²SCAN+rVV10": {"band_edges_from_the_vacuum_on_a_3x3_mesh_through_Gamma_eV": [-7.12, -5.16]}, "other_runs": "Those of the lone adatom, the clean slab and the other references are in this pair's record of two atoms, and each smaller cluster's in its own.", "notes_on_the_results": {"doubts": ["With 2, 3 and 4 Pd a reacted structure lies lower in r²SCAN+rVV10, so the intact ones that the energies use are only metastable."]}, "run_times": ["relaxations with a learned potential, and not DFT, 5 runs (52 atoms): 1 to 14 s each on one shared H100.", "search for a cluster's structures on the learned potential PET-MAD-S v1.6.0 (52 atoms): 210 s on 8 vCPUs (AMD EPYC).", "search for a cluster's structures on the learned potential PET-OMat-S v1.0.0 (52 atoms): 240 s on 8 vCPUs (AMD EPYC).", "r²SCAN+rVV10 points of a first look at a cluster, in the DFT code, 10 runs (52 atoms): 10 to 21 s each on one H100.", "r²SCAN+rVV10 points of a first look at a cluster (first steps chosen on PET-MAD-S v1.6.0, corrected to them), in the DFT code, 5 runs (52 atoms): 17 to 39 s each on one H100.", "r²SCAN+rVV10 points of a first look at a cluster (first steps chosen on PET-OMat-S v1.0.0, corrected to them), in the DFT code, 5 runs (52 atoms): 17 to 32 s each on one H100.", "r²SCAN+rVV10 points that relax a cluster, in the DFT code, 4 runs (52 atoms): 9 to 12 s each on one H100.", "r²SCAN+rVV10 points that relax a cluster (first steps chosen on PET-MAD-S v1.6.0, corrected to them), in the DFT code, 2 runs (52 atoms): 15 to 28 s each on one H100.", "r²SCAN+rVV10 points that relax a cluster (first steps chosen on PET-OMat-S v1.0.0, corrected to them), in the DFT code, 3 runs (52 atoms): 13 to 28 s each on one H100.", "r²SCAN+rVV10 points that relax a cluster, with the search for lower states, in the DFT code, 3 runs (52 atoms): 22 to 24 s each on one H100.", "r²SCAN+rVV10 points that relax a cluster, with the search for lower states (first steps chosen on PET-MAD-S v1.6.0, corrected to them), in the DFT code (52 atoms): 31 s on one H100.", "r²SCAN+rVV10 points that relax a cluster, with the search for lower states (first steps chosen on PET-OMat-S v1.0.0, corrected to them), in the DFT code (52 atoms): 28 s on one H100.", "PBEsol points that relax a cluster, with the search for lower states, in the DFT code, 2 runs (52 atoms): 18 to 27 s each on one H100.", "rev-vdW-DF2 points that relax a cluster, with the search for lower states, in the DFT code, 2 runs (52 atoms): 18 to 33 s each on one H100.", "HSE06+D3(BJ) single point of a cluster on its slab, with the search for lower states, in the DFT code, 2 runs (52 atoms): 35 to 36 s each on one H100.", "r²SCAN+rVV10 single points of a cluster lifted off its slab, with the search for lower states, in the DFT code, 2 runs (4 atoms): 11 to 18 s each on one H100."]}